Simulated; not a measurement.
{"series": "Adsorption of ammonia and the primary amines, RNH2, on Si(111), with one H on each top Si atom, beyond DFT", "what_changes": "the group R", "about": "These values are gathered from the members' own records, and the series may have further members that aren't given here. A pair of members is compared in the methods that have both. The methods disagree on it if two put it in opposite orders, each by more than any stated margin, and it's otherwise too close to tell if one is within that margin. Signs are counted likewise. A percentage is null where the mean size is within the margin. Agreement between methods doesn't show that they're right.", "quantities": [{"quantity": "adsorption energy, in eV", "methods_and_checks": ["Plane-wave PAW DFT, with one adsorbate in a periodic slab's cell. A learned potential proposed the poses, r²SCAN+rVV10 relaxed the best, and the other functionals took its lowest structure, which they relaxed again on metals and left as it was elsewhere, so another form may be lower in them. Each value is for the lowest structure found in which the adsorbate stays whole, counted from the clean slab and the free adsorbate, and is negative for binding. A member that reacted in every start, or in effect in its lowest structure, is missing. Reactions weren't searched for and no barrier was calculated, so a member with no remark on a lower product may be only metastable too. Members can also differ in their cell, as each one's coverage shows, and unlike surfaces in their slab's thickness and in how fully they're ended. The methods beyond DFT are single points on r²SCAN+rVV10's structures. The RPA takes the whole slab and PBEsol's orbitals, and rSE adds renormalised single excitations. A CCSD(T)-corrected value is RPA+rSE's on the slab, or failing that r²SCAN+rVV10's, plus CCSD(T)'s difference from it on a capped cluster."], "members": [{"member": "NH3", "note": "0.9 per nm²; no bond to the surface; in r²SCAN+rVV10 its class is unchecked against measurements; in CCSD(T) its class is unchecked against measurements", "CCSD(T)-corrected": -0.12, "RPA+rSE": -0.14, "RPA": -0.06, "r²SCAN+rVV10": -0.13, "rev-vdW-DF2": -0.12, "RPBE-D3": -0.1, "HSE06-D3": -0.13, "ωB97M-V": -0.17}, {"member": "MeNH2", "note": "0.9 per nm²; no bond to the surface; in r²SCAN+rVV10 its class is unchecked against measurements; in CCSD(T) its class is unchecked against measurements", "CCSD(T)-corrected": -0.21, "RPA+rSE": -0.23, "RPA": -0.13, "r²SCAN+rVV10": -0.22, "rev-vdW-DF2": -0.21, "RPBE-D3": -0.19, "HSE06-D3": -0.24, "ωB97M-V": -0.27}, {"member": "aniline", "note": "0.9 per nm²; no bond to the surface; in r²SCAN+rVV10 its class is unchecked against measurements; in CCSD(T) its class is unchecked against measurements; a value beyond DFT has a doubt", "CCSD(T)-corrected": -0.39, "RPA+rSE": -0.38, "RPA": -0.32, "r²SCAN+rVV10": -0.4, "rev-vdW-DF2": -0.41, "RPBE-D3": -0.41, "HSE06-D3": -0.52, "ωB97M-V": -0.48}], "agreement": {"margin": 0.05, "all methods": {"on_each_member's_sign": {"agree": 3, "disagree": 0}, "on_each_pair's_order": {"agree": 3, "disagree": 0}}, "RPA+rSE against CCSD(T)-corrected": {"on_each_member's_sign": {"agree": 3, "disagree": 0}, "on_each_pair's_order": {"agree": 3, "disagree": 0}, "mean_difference": -0.01, "mean_absolute_difference_as_percent_of_the_mean_size": 6.9, "mean_absolute_difference_in_changes_between_members_as_percent_of_their_mean_size": 11.1}, "RPA against CCSD(T)-corrected": {"on_each_member's_sign": {"agree": 3, "disagree": 0}, "on_each_pair's_order": {"agree": 3, "disagree": 0}, "mean_difference": 0.07, "mean_absolute_difference_as_percent_of_the_mean_size": 29.2, "mean_absolute_difference_in_changes_between_members_as_percent_of_their_mean_size": 7.4}, "r²SCAN+rVV10 against CCSD(T)-corrected": {"on_each_member's_sign": {"agree": 3, "disagree": 0}, "on_each_pair's_order": {"agree": 3, "disagree": 0}, "mean_difference": -0.01, "mean_absolute_difference_as_percent_of_the_mean_size": 4.2, "mean_absolute_difference_in_changes_between_members_as_percent_of_their_mean_size": 0.0}, "rev-vdW-DF2 against CCSD(T)-corrected": {"on_each_member's_sign": {"agree": 3, "disagree": 0}, "on_each_pair's_order": {"agree": 3, "disagree": 0}, "mean_difference": -0.00667, "mean_absolute_difference_as_percent_of_the_mean_size": 2.8, "mean_absolute_difference_in_changes_between_members_as_percent_of_their_mean_size": 7.4}, "RPBE-D3 against CCSD(T)-corrected": {"on_each_member's_sign": {"agree": 3, "disagree": 0}, "on_each_pair's_order": {"agree": 3, "disagree": 0}, "mean_difference": 0.00667, "mean_absolute_difference_as_percent_of_the_mean_size": 8.3, "mean_absolute_difference_in_changes_between_members_as_percent_of_their_mean_size": 14.8}, "HSE06-D3 against CCSD(T)-corrected": {"on_each_member's_sign": {"agree": 3, "disagree": 0}, "on_each_pair's_order": {"agree": 3, "disagree": 0}, "mean_difference": -0.0567, "mean_absolute_difference_as_percent_of_the_mean_size": 23.6, "mean_absolute_difference_in_changes_between_members_as_percent_of_their_mean_size": 44.4}, "ωB97M-V against CCSD(T)-corrected": {"on_each_member's_sign": {"agree": 3, "disagree": 0}, "on_each_pair's_order": {"agree": 3, "disagree": 0}, "mean_difference": -0.0667, "mean_absolute_difference_as_percent_of_the_mean_size": 27.8, "mean_absolute_difference_in_changes_between_members_as_percent_of_their_mean_size": 14.8}}}]}